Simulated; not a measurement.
{"series": "Guests on In's site in InAl3P4 (P-43m)", "what_changes": "the guest", "about": "These values are gathered from the members' own records, and the series may have further members that aren't given here. A pair of members is compared in the methods that have both. The methods disagree on it if two put it in opposite orders, each by more than any stated margin, and it's otherwise too close to tell if one is within that margin. Signs are counted likewise. A percentage is null where the mean size is within the margin. Agreement between methods doesn't show that they're right.", "quantities": [{"quantity": "the donor level, at which it stops being positive, in eV below the conduction-band bottom", "methods_and_checks": ["Each member is one guest atom in a supercell at one k-point, corrected for the cell's size, and usually by a larger cell in r²SCAN, which in narrow gaps has four. With VASP its structures were searched for in PBEsol and relaxed in r²SCAN, with rVV10 where that is named. The hybrids HSE06 and DD-RSH-CAM, in our DFT code, start mainly from those and from each other's, and r²SCAN's levels are set against HSE06's band edges, so the three aren't independent. Spin–orbit coupling is left out. Where an element has several sites, members may be on different ones. A value that isn't settled is left out, and the members' own records have further doubts. On 104 measured levels r²SCAN was 14% of the gap off on average, which passed our mark. It missed on 3d metals on a site and in Ge. On 105 measured levels HSE06 was 13% of the gap off on average, which passed our mark. It missed on 3d metals on a site, on interstitials and in Ge. On 98 measured levels DD-RSH-CAM was 16% of the gap off on average, which passed our mark. It missed on 3d metals on a site, on interstitials, in Ge, on single acceptors, on interstitial hydrogen and on 3d metals. The tests of the method as it's run here weren't blind: the calculation, and our rules for which values count, were refined after results on those cases had been seen, though nothing was fitted to them. In earlier blind tests against measurement, all three passed our mark on hydrogen and missed it on single donors, and r²SCAN passed it on 3d metals and missed it on single acceptors. A level in the gap is never negative, so the tally of signs says nothing here."], "members": [{"member": "Li", "note": "None was found in HSE06. None is counted, though there may be one, in r²SCAN and DD-RSH-CAM."}, {"member": "Be", "note": "None was found in each method."}, {"member": "B", "note": "None was found in each method."}, {"member": "C", "r²SCAN": 0.81, "HSE06": 0.69, "DD-RSH-CAM": 0.76}, {"member": "Na", "r²SCAN": 2.04, "HSE06": 2.15, "DD-RSH-CAM": 2.18}, {"member": "Mg", "note": "None was found in r²SCAN and HSE06. It isn't settled in DD-RSH-CAM."}, {"member": "Si", "note": "A hydrogen-like model gives it in r²SCAN and HSE06. It isn't settled in DD-RSH-CAM.", "r²SCAN": 0.08, "HSE06": 0.08}, {"member": "K", "r²SCAN": 1.74, "HSE06": 1.83, "DD-RSH-CAM": 1.87}, {"member": "Ca", "note": "None is counted, though there may be one, in r²SCAN.", "HSE06": 2.37, "DD-RSH-CAM": 2.39}, {"member": "Sc", "note": "None was found in each method."}, {"member": "Ti", "r²SCAN": 1.18, "HSE06": 1.52, "DD-RSH-CAM": 1.77}, {"member": "V", "note": "None was found in HSE06 and DD-RSH-CAM.", "r²SCAN": 2.07}, {"member": "Cr", "r²SCAN": 1.63, "HSE06": 1.95, "DD-RSH-CAM": 2.31}, {"member": "Mn", "r²SCAN": 1.99, "HSE06": 2.25, "DD-RSH-CAM": 2.33}, {"member": "Fe", "note": "None was found in each method."}, {"member": "Co", "note": "It isn't settled in DD-RSH-CAM.", "r²SCAN": 2.02, "HSE06": 2.34}, {"member": "Ni", "note": "None was found in HSE06 and DD-RSH-CAM. It has no larger supercell.", "r²SCAN": 2.35}, {"member": "Cu", "note": "None was found in DD-RSH-CAM.", "r²SCAN": 2.2, "HSE06": 2.34}, {"member": "Zn", "note": "None was found in r²SCAN and HSE06. It isn't settled in DD-RSH-CAM."}, {"member": "Ga", "note": "None was found in each method."}, {"member": "Ge", "note": "It isn't settled in r²SCAN.", "HSE06": 0.26, "DD-RSH-CAM": 0.29}, {"member": "Sr", "note": "It is (+2/0) in HSE06 and DD-RSH-CAM. It isn't settled in r²SCAN.", "HSE06": 2.12, "DD-RSH-CAM": 2.16}, {"member": "Y", "note": "None was found in each method."}, {"member": "Zr", "note": "It rests on a trapped carrier's orbital in r²SCAN.", "r²SCAN": 0.76, "HSE06": 0.7, "DD-RSH-CAM": 0.75}, {"member": "Nb", "r²SCAN": 1.38, "HSE06": 1.48, "DD-RSH-CAM": 1.59}, {"member": "Mo", "r²SCAN": 0.89, "HSE06": 1.05, "DD-RSH-CAM": 1.14}, {"member": "Ru", "r²SCAN": 1.2, "HSE06": 1.33, "DD-RSH-CAM": 1.43}, {"member": "Rh", "r²SCAN": 1.49, "HSE06": 1.63, "DD-RSH-CAM": 1.75}, {"member": "Pd", "r²SCAN": 1.92, "HSE06": 2.03, "DD-RSH-CAM": 2.14}, {"member": "Ag", "r²SCAN": 2.1, "HSE06": 2.2, "DD-RSH-CAM": 2.21}, {"member": "Cd", "note": "None was found in r²SCAN. None is counted, though there may be one, in HSE06. It isn't settled in DD-RSH-CAM."}, {"member": "Sn", "note": "A hydrogen-like model gives it in HSE06. It isn't settled in r²SCAN and DD-RSH-CAM.", "HSE06": 0.08}, {"member": "Sb", "r²SCAN": 0.75, "HSE06": 0.74, "DD-RSH-CAM": 0.76}, {"member": "Ba", "r²SCAN": 1.74, "HSE06": 1.62, "DD-RSH-CAM": 1.67}, {"member": "La", "note": "It rests on a trapped carrier's orbital in r²SCAN.", "r²SCAN": 2.2, "HSE06": 2.33, "DD-RSH-CAM": 2.35}, {"member": "Ce", "r²SCAN": 1.8, "HSE06": 2.39, "DD-RSH-CAM": 2.48}, {"member": "Gd", "note": "None was found in each method. Its 4f electrons are held in the core."}, {"member": "Er", "note": "None was found in each method. Its 4f electrons are held in the core."}, {"member": "Hf", "note": "It rests on a trapped carrier's orbital in r²SCAN.", "r²SCAN": 0.52, "HSE06": 0.41, "DD-RSH-CAM": 0.47}, {"member": "Ta", "r²SCAN": 1.1, "HSE06": 1.15, "DD-RSH-CAM": 1.25}, {"member": "W", "r²SCAN": 0.77, "HSE06": 0.85, "DD-RSH-CAM": 0.93}, {"member": "Re", "r²SCAN": 1.45, "HSE06": 1.53, "DD-RSH-CAM": 1.61}, {"member": "Ir", "r²SCAN": 1.34, "HSE06": 1.45, "DD-RSH-CAM": 1.52}, {"member": "Pt", "r²SCAN": 1.75, "HSE06": 1.85, "DD-RSH-CAM": 1.9}, {"member": "Au", "r²SCAN": 2.04, "HSE06": 2.15, "DD-RSH-CAM": 2.18}, {"member": "Pb", "note": "It isn't settled in r²SCAN.", "HSE06": 0.59, "DD-RSH-CAM": 0.59}, {"member": "Bi", "r²SCAN": 1.14, "HSE06": 1.15, "DD-RSH-CAM": 1.15}], "agreement": {"margin": 0.05, "all methods": {"on_each_member's_sign": {"agree": 32, "disagree": 0}, "on_each_pair's_order": {"agree": 421, "disagree": 21, "too_close_to_tell": 42}}, "r²SCAN against HSE06": {"on_each_member's_sign": {"agree": 28, "disagree": 0}, "on_each_pair's_order": {"agree": 334, "disagree": 11, "too_close_to_tell": 33}, "mean_difference": -0.113, "mean_absolute_difference_as_percent_of_the_mean_size": 9.3, "mean_absolute_difference_in_changes_between_members_as_percent_of_their_mean_size": 21.4}, "DD-RSH-CAM against HSE06": {"on_each_member's_sign": {"agree": 29, "disagree": 0}, "on_each_pair's_order": {"agree": 373, "disagree": 6, "too_close_to_tell": 27}, "mean_difference": 0.0745, "mean_absolute_difference_as_percent_of_the_mean_size": 4.9, "mean_absolute_difference_in_changes_between_members_as_percent_of_their_mean_size": 9.3}}}, {"quantity": "the acceptor level, at which it turns negative, in eV above the valence-band top", "methods_and_checks": ["Each member is one guest atom in a supercell at one k-point, corrected for the cell's size, and usually by a larger cell in r²SCAN, which in narrow gaps has four. With VASP its structures were searched for in PBEsol and relaxed in r²SCAN, with rVV10 where that is named. The hybrids HSE06 and DD-RSH-CAM, in our DFT code, start mainly from those and from each other's, and r²SCAN's levels are set against HSE06's band edges, so the three aren't independent. Spin–orbit coupling is left out. Where an element has several sites, members may be on different ones. A value that isn't settled is left out, and the members' own records have further doubts. On 104 measured levels r²SCAN was 14% of the gap off on average, which passed our mark. It missed on 3d metals on a site and in Ge. On 105 measured levels HSE06 was 13% of the gap off on average, which passed our mark. It missed on 3d metals on a site, on interstitials and in Ge. On 98 measured levels DD-RSH-CAM was 16% of the gap off on average, which passed our mark. It missed on 3d metals on a site, on interstitials, in Ge, on single acceptors, on interstitial hydrogen and on 3d metals. The tests of the method as it's run here weren't blind: the calculation, and our rules for which values count, were refined after results on those cases had been seen, though nothing was fitted to them. In earlier blind tests against measurement, all three passed our mark on hydrogen and missed it on single donors, and r²SCAN passed it on 3d metals and missed it on single acceptors. A level in the gap is never negative, so the tally of signs says nothing here."], "members": [{"member": "Li", "note": "It isn't settled in r²SCAN.", "HSE06": 0.45, "DD-RSH-CAM": 0.56}, {"member": "Be", "note": "A hydrogen-like model gives it in each method.", "r²SCAN": 0.14, "HSE06": 0.14, "DD-RSH-CAM": 0.14}, {"member": "B", "note": "None was found in each method."}, {"member": "C", "r²SCAN": 1.8, "HSE06": 1.73, "DD-RSH-CAM": 1.87}, {"member": "Na", "r²SCAN": 0.82, "HSE06": 0.68, "DD-RSH-CAM": 0.81}, {"member": "Mg", "note": "A hydrogen-like model gives it in r²SCAN and HSE06. It isn't settled in DD-RSH-CAM.", "r²SCAN": 0.14, "HSE06": 0.14}, {"member": "Si", "note": "None was found in r²SCAN and HSE06. It isn't settled in DD-RSH-CAM."}, {"member": "K", "note": "It isn't settled in r²SCAN.", "HSE06": 0.99, "DD-RSH-CAM": 1.1}, {"member": "Ca", "note": "It rests on a trapped carrier's orbital in r²SCAN.", "r²SCAN": 0.57, "HSE06": 0.39, "DD-RSH-CAM": 0.52}, {"member": "Sc", "note": "None was found in each method."}, {"member": "Ti", "r²SCAN": 2.05, "HSE06": 1.96, "DD-RSH-CAM": 1.98}, {"member": "V", "r²SCAN": 2.06, "HSE06": 1.9, "DD-RSH-CAM": 1.85}, {"member": "Cr", "r²SCAN": 1.52, "HSE06": 1.24, "DD-RSH-CAM": 1.05}, {"member": "Mn", "r²SCAN": 0.77, "HSE06": 0.47, "DD-RSH-CAM": 0.41}, {"member": "Fe", "r²SCAN": 1.4, "HSE06": 1.02, "DD-RSH-CAM": 1.16}, {"member": "Co", "note": "It isn't settled in DD-RSH-CAM.", "r²SCAN": 0.67, "HSE06": 0.3}, {"member": "Ni", "note": "It has no larger supercell.", "r²SCAN": 1.01, "HSE06": 0.59, "DD-RSH-CAM": 0.3}, {"member": "Cu", "r²SCAN": 0.82, "HSE06": 0.64, "DD-RSH-CAM": 0.45}, {"member": "Zn", "note": "It is probably shallower than is given in r²SCAN. A spread carrier makes it less sure in HSE06. It isn't settled in DD-RSH-CAM.", "r²SCAN": 0.18, "HSE06": 0.3}, {"member": "Ga", "note": "None was found in each method."}, {"member": "Ge", "note": "None is counted, though there may be one, in each method."}, {"member": "Sr", "note": "It rests on a trapped carrier's orbital in r²SCAN.", "r²SCAN": 0.8, "HSE06": 0.64, "DD-RSH-CAM": 0.76}, {"member": "Y", "note": "None was found in each method."}, {"member": "Zr", "note": "None is counted, though there may be one, in each method."}, {"member": "Nb", "note": "None was found in r²SCAN.", "HSE06": 2.39, "DD-RSH-CAM": 2.48}, {"member": "Mo", "r²SCAN": 2.08, "HSE06": 2.0, "DD-RSH-CAM": 2.07}, {"member": "Ru", "r²SCAN": 1.81, "HSE06": 1.7, "DD-RSH-CAM": 1.73}, {"member": "Rh", "r²SCAN": 1.32, "HSE06": 1.18, "DD-RSH-CAM": 1.13}, {"member": "Pd", "r²SCAN": 1.2, "HSE06": 1.07, "DD-RSH-CAM": 1.14}, {"member": "Ag", "note": "It isn't settled in r²SCAN.", "HSE06": 0.73, "DD-RSH-CAM": 0.84}, {"member": "Cd", "note": "It is probably shallower than is given in r²SCAN. A spread carrier makes it less sure in HSE06. It isn't settled in DD-RSH-CAM.", "r²SCAN": 0.24, "HSE06": 0.36}, {"member": "Sn", "note": "None is counted, though there may be one, in r²SCAN and HSE06. It isn't settled in DD-RSH-CAM."}, {"member": "Sb", "r²SCAN": 2.4, "HSE06": 2.32, "DD-RSH-CAM": 2.39}, {"member": "Ba", "r²SCAN": 1.13, "HSE06": 0.99, "DD-RSH-CAM": 1.12}, {"member": "La", "note": "None was found in each method."}, {"member": "Ce", "note": "None was found in each method."}, {"member": "Gd", "note": "None was found in each method. Its 4f electrons are held in the core."}, {"member": "Er", "note": "None was found in each method. Its 4f electrons are held in the core."}, {"member": "Hf", "note": "None is counted, though there may be one, in each method."}, {"member": "Ta", "note": "None was found in r²SCAN and HSE06.", "DD-RSH-CAM": 2.54}, {"member": "W", "r²SCAN": 2.16, "HSE06": 2.13, "DD-RSH-CAM": 2.22}, {"member": "Re", "r²SCAN": 2.2, "HSE06": 2.15, "DD-RSH-CAM": 2.24}, {"member": "Ir", "r²SCAN": 1.48, "HSE06": 1.4, "DD-RSH-CAM": 1.44}, {"member": "Pt", "r²SCAN": 1.42, "HSE06": 1.35, "DD-RSH-CAM": 1.4}, {"member": "Au", "r²SCAN": 1.03, "HSE06": 0.91, "DD-RSH-CAM": 1.01}, {"member": "Pb", "note": "None is counted, though there may be one, in r²SCAN.", "HSE06": 2.22, "DD-RSH-CAM": 2.35}, {"member": "Bi", "note": "None was found in each method."}], "agreement": {"margin": 0.05, "all methods": {"on_each_member's_sign": {"agree": 32, "disagree": 0}, "on_each_pair's_order": {"agree": 423, "disagree": 17, "too_close_to_tell": 36}}, "DD-RSH-CAM against HSE06": {"on_each_member's_sign": {"agree": 28, "disagree": 0}, "on_each_pair's_order": {"agree": 341, "disagree": 10, "too_close_to_tell": 27}, "mean_difference": 0.0407, "mean_absolute_difference_as_percent_of_the_mean_size": 7.9, "mean_absolute_difference_in_changes_between_members_as_percent_of_their_mean_size": 14.4}, "r²SCAN against HSE06": {"on_each_member's_sign": {"agree": 27, "disagree": 0}, "on_each_pair's_order": {"agree": 322, "disagree": 5, "too_close_to_tell": 24}, "mean_difference": 0.13, "mean_absolute_difference_as_percent_of_the_mean_size": 13.5, "mean_absolute_difference_in_changes_between_members_as_percent_of_their_mean_size": 18.2}}}, {"quantity": "formation energy from the elements at 0 K, with the Fermi level in mid-gap, in eV", "methods_and_checks": ["The guest comes from its element at 0 K, and any atom that it replaces returns to its own, so no compound limits their chemical potentials. The Fermi level is in the middle of HSE06's gap, and each method has its own lowest charge there. The elements have r²SCAN's structures and magnetic orders in each method, but for weak moments and moves worth under 0.05 eV, and any change that r²SCAN found in a larger supercell is added in each. Unless it's noted otherwise, the r²SCAN and rev-vdW-DF2 values are VASP's, shifted by our DFT code's difference from it on single points in r²SCAN. The HSE06 value comes from the same code and supercells as its levels, with no dispersion forces. The rev-vdW-DF2 value comes from single points in VASP on r²SCAN's structures and spins, at each charge within 0.5 eV of the lowest in r²SCAN. HSE06's and rev-vdW-DF2's formation energies haven't been checked against measurements."], "members": [{"member": "Li", "r²SCAN": 1.28, "HSE06": 1.27, "rev-vdW-DF2": 0.82}, {"member": "Be", "r²SCAN": 0.35, "HSE06": 0.27, "rev-vdW-DF2": -0.14}, {"member": "B", "r²SCAN": 1.3, "HSE06": 1.24, "rev-vdW-DF2": 0.76}, {"member": "C", "r²SCAN": 4.4, "HSE06": 4.37, "rev-vdW-DF2": 3.64}, {"member": "Na", "r²SCAN": 2.4, "HSE06": 2.47, "rev-vdW-DF2": 2.12}, {"member": "Mg", "r²SCAN": -0.13, "HSE06": -0.13, "rev-vdW-DF2": -0.37}, {"member": "Si", "r²SCAN": 0.33, "HSE06": 0.28, "rev-vdW-DF2": 0.05}, {"member": "K", "r²SCAN": 3.65, "HSE06": 3.86}, {"member": "Ca", "r²SCAN": 0.14, "HSE06": 0.19, "rev-vdW-DF2": -0.04}, {"member": "Sc", "note": "HSE06's value rests on elemental Sc, and a hybrid is poorly suited to a metal with partly filled d bands.", "r²SCAN": -1.12, "HSE06": -1.22, "rev-vdW-DF2": -1.11}, {"member": "Ti", "note": "The charge in mid-gap is +1 in r²SCAN, 0 in HSE06, +1 in rev-vdW-DF2. HSE06's value rests on elemental Ti, and a hybrid is poorly suited to a metal with partly filled d bands.", "r²SCAN": 0.07, "HSE06": -0.23, "rev-vdW-DF2": 0.04}, {"member": "V", "note": "HSE06's value rests on elemental V, and a hybrid is poorly suited to a metal with partly filled d bands.", "r²SCAN": 0.39, "HSE06": -0.23, "rev-vdW-DF2": 0.73}, {"member": "Cr", "note": "HSE06's value rests on elemental Cr, and a hybrid is poorly suited to a magnetic metal.", "r²SCAN": 1.2, "HSE06": 1.09, "rev-vdW-DF2": 1.29}, {"member": "Mn", "note": "HSE06's value rests on elemental Mn, and a hybrid is poorly suited to a magnetic metal.", "r²SCAN": 0.33, "HSE06": -0.3, "rev-vdW-DF2": 0.74}, {"member": "Fe", "note": "The charge in mid-gap is 0 in r²SCAN, −1 in HSE06, 0 in rev-vdW-DF2. HSE06's value rests on elemental Fe, and a hybrid is poorly suited to a magnetic metal.", "r²SCAN": 1.32, "HSE06": 0.72, "rev-vdW-DF2": 1.4}, {"member": "Co", "note": "HSE06's value rests on elemental Co, and a hybrid is poorly suited to a magnetic metal.", "r²SCAN": 1.26, "HSE06": 0.4, "rev-vdW-DF2": 1.35}, {"member": "Ni", "note": "HSE06's value rests on elemental Ni, and a hybrid is poorly suited to a magnetic metal. It has no larger supercell.", "r²SCAN": 1.56, "HSE06": 0.97, "rev-vdW-DF2": 1.44}, {"member": "Cu", "r²SCAN": 1.94, "HSE06": 1.91, "rev-vdW-DF2": 1.51}, {"member": "Zn", "r²SCAN": 0.3, "HSE06": 0.23, "rev-vdW-DF2": 0.03}, {"member": "Ga", "r²SCAN": -0.35, "HSE06": -0.42, "rev-vdW-DF2": -0.53}, {"member": "Ge", "r²SCAN": 0.67, "HSE06": 0.59, "rev-vdW-DF2": 0.38}, {"member": "Sr", "r²SCAN": 0.93, "HSE06": 0.93, "rev-vdW-DF2": 0.74}, {"member": "Y", "note": "HSE06's value rests on elemental Y, and a hybrid is poorly suited to a metal with partly filled d bands.", "r²SCAN": -0.88, "HSE06": -0.95, "rev-vdW-DF2": -0.82}, {"member": "Zr", "note": "HSE06's value rests on elemental Zr, and a hybrid is poorly suited to a metal with partly filled d bands.", "r²SCAN": -0.18, "HSE06": -0.15, "rev-vdW-DF2": -0.09}, {"member": "Nb", "note": "HSE06's value rests on elemental Nb, and a hybrid is poorly suited to a metal with partly filled d bands.", "r²SCAN": 1.27, "HSE06": 1.17, "rev-vdW-DF2": 1.51}, {"member": "Mo", "note": "HSE06's value rests on elemental Mo, and a hybrid is poorly suited to a metal with partly filled d bands.", "r²SCAN": 2.05, "HSE06": 2.11, "rev-vdW-DF2": 2.23}, {"member": "Ru", "note": "The charge in mid-gap is +1 in r²SCAN, 0 in HSE06, +1 in rev-vdW-DF2. HSE06's value rests on elemental Ru, and a hybrid is poorly suited to a metal with partly filled d bands.", "r²SCAN": 1.98, "HSE06": 1.68, "rev-vdW-DF2": 1.88}, {"member": "Rh", "note": "The charge in mid-gap is 0 in r²SCAN, −1 in HSE06, 0 in rev-vdW-DF2. HSE06's value rests on elemental Rh, and a hybrid is poorly suited to a metal with partly filled d bands.", "r²SCAN": 1.77, "HSE06": 1.45, "rev-vdW-DF2": 1.61}, {"member": "Pd", "note": "HSE06's value rests on elemental Pd, and a hybrid is poorly suited to a metal with partly filled d bands.", "r²SCAN": 2.06, "HSE06": 1.78, "rev-vdW-DF2": 1.73}, {"member": "Ag", "r²SCAN": 2.41, "HSE06": 2.47}, {"member": "Cd", "r²SCAN": 0.83, "HSE06": 0.79, "rev-vdW-DF2": 0.63}, {"member": "Sn", "r²SCAN": 0.61, "HSE06": 0.55, "rev-vdW-DF2": 0.42}, {"member": "Sb", "note": "The charge in mid-gap is +1 in r²SCAN, +2 in HSE06, +1 in rev-vdW-DF2.", "r²SCAN": 2.26, "HSE06": 2.2, "rev-vdW-DF2": 1.96}, {"member": "Ba", "r²SCAN": 1.77, "HSE06": 1.74, "rev-vdW-DF2": 1.52}, {"member": "La", "note": "HSE06's value rests on elemental La, and a hybrid is poorly suited to a metal with partly filled d bands.", "r²SCAN": -0.23, "HSE06": -0.32, "rev-vdW-DF2": -0.12}, {"member": "Ce", "note": "HSE06's value rests on elemental Ce, and a hybrid is poorly suited to a metal with partly filled d bands.", "r²SCAN": -0.17, "HSE06": -1.06, "rev-vdW-DF2": 0.29}, {"member": "Gd", "note": "The 4f electrons of Gd are held in the core, in the metal too, which may move all these values alike by some tenths of an eV. Its 4f electrons are held in the core.", "r²SCAN": -0.72, "HSE06": -0.77, "rev-vdW-DF2": -0.6}, {"member": "Er", "note": "The 4f electrons of Er are held in the core, in the metal too, which may move all these values alike by some tenths of an eV. Its 4f electrons are held in the core.", "r²SCAN": -0.9, "HSE06": -0.93, "rev-vdW-DF2": -0.78}, {"member": "Hf", "note": "HSE06's value rests on elemental Hf, and a hybrid is poorly suited to a metal with partly filled d bands.", "r²SCAN": -0.17, "HSE06": -0.13, "rev-vdW-DF2": -0.09}, {"member": "Ta", "note": "HSE06's value rests on elemental Ta, and a hybrid is poorly suited to a metal with partly filled d bands.", "r²SCAN": 1.7, "HSE06": 1.7, "rev-vdW-DF2": 1.78}, {"member": "W", "note": "HSE06's value rests on elemental W, and a hybrid is poorly suited to a metal with partly filled d bands.", "r²SCAN": 2.7, "HSE06": 2.83, "rev-vdW-DF2": 2.77}, {"member": "Re", "note": "HSE06's value rests on elemental Re, and a hybrid is poorly suited to a metal with partly filled d bands.", "r²SCAN": 2.69, "HSE06": 2.62, "rev-vdW-DF2": 2.59}, {"member": "Ir", "note": "HSE06's value rests on elemental Ir, and a hybrid is poorly suited to a metal with partly filled d bands.", "r²SCAN": 2.04, "HSE06": 1.89, "rev-vdW-DF2": 1.9}, {"member": "Pt", "note": "HSE06's value rests on elemental Pt, and a hybrid is poorly suited to a metal with partly filled d bands.", "r²SCAN": 1.76, "HSE06": 1.62, "rev-vdW-DF2": 1.62}, {"member": "Au", "r²SCAN": 2.24, "HSE06": 2.23, "rev-vdW-DF2": 1.86}, {"member": "Pb", "r²SCAN": 1.44, "HSE06": 1.44, "rev-vdW-DF2": 1.36}, {"member": "Bi", "note": "The charge in mid-gap is +1 in r²SCAN, +1 in HSE06, 0 in rev-vdW-DF2.", "r²SCAN": 2.37, "HSE06": 2.38, "rev-vdW-DF2": 2.04}], "agreement": {"margin": 0.1, "all methods": {"on_each_member's_sign": {"agree": 37, "disagree": 4, "too_close_to_tell": 6}, "on_each_pair's_order": {"agree": 925, "disagree": 57, "too_close_to_tell": 99}}, "HSE06 against r²SCAN": {"on_each_member's_sign": {"agree": 44, "disagree": 2, "too_close_to_tell": 1}, "on_each_pair's_order": {"agree": 979, "disagree": 21, "too_close_to_tell": 81}, "mean_difference": -0.134, "mean_absolute_difference_as_percent_of_the_mean_size": 12.2, "mean_absolute_difference_in_changes_between_members_as_percent_of_their_mean_size": 17.0}, "rev-vdW-DF2 against r²SCAN": {"on_each_member's_sign": {"agree": 37, "disagree": 2, "too_close_to_tell": 6}, "on_each_pair's_order": {"agree": 873, "disagree": 18, "too_close_to_tell": 99}, "mean_difference": -0.107, "mean_absolute_difference_as_percent_of_the_mean_size": 17.8, "mean_absolute_difference_in_changes_between_members_as_percent_of_their_mean_size": 21.6}}}, {"quantity": "its charge with the Fermi level in mid-gap", "methods_and_checks": ["Each member is one guest atom in a supercell at one k-point, corrected for the cell's size, and usually by a larger cell in r²SCAN, which in narrow gaps has four. With VASP its structures were searched for in PBEsol and relaxed in r²SCAN, with rVV10 where that is named. The hybrids HSE06 and DD-RSH-CAM, in our DFT code, start mainly from those and from each other's, and r²SCAN's levels are set against HSE06's band edges, so the three aren't independent. Spin–orbit coupling is left out. Where an element has several sites, members may be on different ones. A value that isn't settled is left out, and the members' own records have further doubts. On 104 measured levels r²SCAN was 14% of the gap off on average, which passed our mark. It missed on 3d metals on a site and in Ge. On 105 measured levels HSE06 was 13% of the gap off on average, which passed our mark. It missed on 3d metals on a site, on interstitials and in Ge. On 98 measured levels DD-RSH-CAM was 16% of the gap off on average, which passed our mark. It missed on 3d metals on a site, on interstitials, in Ge, on single acceptors, on interstitial hydrogen and on 3d metals. The tests of the method as it's run here weren't blind: the calculation, and our rules for which values count, were refined after results on those cases had been seen, though nothing was fitted to them. In earlier blind tests against measurement, all three passed our mark on hydrogen and missed it on single donors, and r²SCAN passed it on 3d metals and missed it on single acceptors. In the tallies, a charge of 0 or two equal charges count as too close to tell."], "members": [{"member": "Li", "r²SCAN": -2.0, "HSE06": -2.0, "DD-RSH-CAM": -2.0}, {"member": "Be", "r²SCAN": -1.0, "HSE06": -1.0, "DD-RSH-CAM": -1.0}, {"member": "B", "r²SCAN": 0.0, "HSE06": 0.0, "DD-RSH-CAM": 0.0}, {"member": "C", "r²SCAN": 1.0, "HSE06": 1.0, "DD-RSH-CAM": 1.0}, {"member": "Na", "r²SCAN": -2.0, "HSE06": -2.0, "DD-RSH-CAM": -2.0}, {"member": "Mg", "r²SCAN": -1.0, "HSE06": -1.0}, {"member": "Si", "r²SCAN": 1.0, "HSE06": 1.0}, {"member": "K", "r²SCAN": -1.0, "HSE06": -1.0, "DD-RSH-CAM": -1.0}, {"member": "Ca", "r²SCAN": -1.0, "HSE06": -1.0, "DD-RSH-CAM": -1.0}, {"member": "Sc", "r²SCAN": 0.0, "HSE06": 0.0, "DD-RSH-CAM": 0.0}, {"member": "Ti", "r²SCAN": 1.0, "HSE06": 0.0, "DD-RSH-CAM": 0.0}, {"member": "V", "r²SCAN": 0.0, "HSE06": 0.0, "DD-RSH-CAM": 0.0}, {"member": "Cr", "r²SCAN": 0.0, "HSE06": 0.0, "DD-RSH-CAM": -1.0}, {"member": "Mn", "r²SCAN": -1.0, "HSE06": -1.0, "DD-RSH-CAM": -1.0}, {"member": "Fe", "r²SCAN": 0.0, "HSE06": -1.0, "DD-RSH-CAM": -1.0}, {"member": "Co", "r²SCAN": -1.0, "HSE06": -1.0}, {"member": "Ni", "note": "It has no larger supercell.", "r²SCAN": -1.0, "HSE06": -1.0, "DD-RSH-CAM": -1.0}, {"member": "Cu", "r²SCAN": -1.0, "HSE06": -1.0, "DD-RSH-CAM": -1.0}, {"member": "Zn", "r²SCAN": -1.0, "HSE06": -1.0}, {"member": "Ga", "r²SCAN": 0.0, "HSE06": 0.0, "DD-RSH-CAM": 0.0}, {"member": "Ge", "r²SCAN": 1.0, "HSE06": 1.0, "DD-RSH-CAM": 1.0}, {"member": "Sr", "r²SCAN": -1.0, "HSE06": -1.0, "DD-RSH-CAM": -1.0}, {"member": "Y", "r²SCAN": 0.0, "HSE06": 0.0, "DD-RSH-CAM": 0.0}, {"member": "Zr", "r²SCAN": 1.0, "HSE06": 1.0, "DD-RSH-CAM": 1.0}, {"member": "Nb", "r²SCAN": 0.0, "HSE06": 0.0, "DD-RSH-CAM": 0.0}, {"member": "Mo", "r²SCAN": 1.0, "HSE06": 1.0, "DD-RSH-CAM": 1.0}, {"member": "Ru", "r²SCAN": 1.0, "HSE06": 0.0, "DD-RSH-CAM": 0.0}, {"member": "Rh", "r²SCAN": 0.0, "HSE06": -1.0, "DD-RSH-CAM": -1.0}, {"member": "Pd", "r²SCAN": -1.0, "HSE06": -1.0, "DD-RSH-CAM": -1.0}, {"member": "Ag", "r²SCAN": -1.0, "HSE06": -1.0, "DD-RSH-CAM": -1.0}, {"member": "Cd", "r²SCAN": -1.0, "HSE06": -1.0}, {"member": "Sn", "r²SCAN": 1.0, "HSE06": 1.0}, {"member": "Sb", "r²SCAN": 1.0, "HSE06": 2.0, "DD-RSH-CAM": 2.0}, {"member": "Ba", "r²SCAN": -1.0, "HSE06": -1.0, "DD-RSH-CAM": -1.0}, {"member": "La", "r²SCAN": 0.0, "HSE06": 0.0, "DD-RSH-CAM": 0.0}, {"member": "Ce", "r²SCAN": 0.0, "HSE06": 0.0, "DD-RSH-CAM": 0.0}, {"member": "Gd", "note": "Its 4f electrons are held in the core.", "r²SCAN": 0.0, "HSE06": 0.0, "DD-RSH-CAM": 0.0}, {"member": "Er", "note": "Its 4f electrons are held in the core.", "r²SCAN": 0.0, "HSE06": 0.0, "DD-RSH-CAM": 0.0}, {"member": "Hf", "r²SCAN": 1.0, "HSE06": 1.0, "DD-RSH-CAM": 1.0}, {"member": "Ta", "r²SCAN": 1.0, "HSE06": 1.0, "DD-RSH-CAM": 1.0}, {"member": "W", "r²SCAN": 1.0, "HSE06": 1.0, "DD-RSH-CAM": 1.0}, {"member": "Re", "r²SCAN": 0.0, "HSE06": 0.0, "DD-RSH-CAM": 0.0}, {"member": "Ir", "r²SCAN": 0.0, "HSE06": 0.0, "DD-RSH-CAM": 0.0}, {"member": "Pt", "r²SCAN": 0.0, "HSE06": 0.0, "DD-RSH-CAM": 0.0}, {"member": "Au", "r²SCAN": -1.0, "HSE06": -1.0, "DD-RSH-CAM": -1.0}, {"member": "Pb", "r²SCAN": 1.0, "HSE06": 1.0, "DD-RSH-CAM": 1.0}, {"member": "Bi", "r²SCAN": 1.0, "HSE06": 1.0, "DD-RSH-CAM": 1.0}], "agreement": {"all methods": {"on_each_member's_sign": {"agree": 29, "disagree": 0, "too_close_to_tell": 18}, "on_each_pair's_order": {"agree": 695, "disagree": 0, "too_close_to_tell": 386}}, "HSE06 against r²SCAN": {"on_each_member's_sign": {"agree": 29, "disagree": 0, "too_close_to_tell": 18}, "on_each_pair's_order": {"agree": 706, "disagree": 0, "too_close_to_tell": 375}, "mean_difference": -0.0638, "mean_absolute_difference_as_percent_of_the_mean_size": 15.2, "mean_absolute_difference_in_changes_between_members_as_percent_of_their_mean_size": 20.5}, "DD-RSH-CAM against r²SCAN": {"on_each_member's_sign": {"agree": 23, "disagree": 0, "too_close_to_tell": 18}, "on_each_pair's_order": {"agree": 519, "disagree": 0, "too_close_to_tell": 301}, "mean_difference": -0.0976, "mean_absolute_difference_as_percent_of_the_mean_size": 22.2, "mean_absolute_difference_in_changes_between_members_as_percent_of_their_mean_size": 27.8}}}, {"quantity": "the distance from the guest to its nearest atom at that charge, in Å", "methods_and_checks": ["It is VASP's, in the first supercell, after a search in PBEsol, and wasn't checked against measurement. Each functional relaxes from the last one's structure, and stops once it's predicted to gain under 8 meV more (16 in r²SCAN, after its first step), so distances may be a few hundredths of an Å off its own minimum, or still the last one's."], "members": [{"member": "Li", "r²SCAN": 2.4}, {"member": "Be", "r²SCAN": 2.23}, {"member": "B", "r²SCAN": 2.07}, {"member": "C", "r²SCAN": 1.98}, {"member": "Na", "r²SCAN": 2.59}, {"member": "Mg", "r²SCAN": 2.47}, {"member": "Si", "r²SCAN": 2.28}, {"member": "K", "r²SCAN": 2.74}, {"member": "Ca", "r²SCAN": 2.69}, {"member": "Sc", "r²SCAN": 2.54}, {"member": "Ti", "r²SCAN": 2.41}, {"member": "V", "r²SCAN": 2.4}, {"member": "Cr", "r²SCAN": 2.38}, {"member": "Mn", "r²SCAN": 2.43}, {"member": "Fe", "r²SCAN": 2.36}, {"member": "Co", "r²SCAN": 2.31}, {"member": "Ni", "note": "It has no larger supercell.", "r²SCAN": 2.28}, {"member": "Cu", "r²SCAN": 2.32}, {"member": "Zn", "r²SCAN": 2.38}, {"member": "Ga", "r²SCAN": 2.37}, {"member": "Ge", "r²SCAN": 2.35}, {"member": "Sr", "r²SCAN": 2.79}, {"member": "Y", "r²SCAN": 2.67}, {"member": "Zr", "r²SCAN": 2.54}, {"member": "Nb", "r²SCAN": 2.48}, {"member": "Mo", "r²SCAN": 2.4}, {"member": "Ru", "r²SCAN": 2.3}, {"member": "Rh", "r²SCAN": 2.34}, {"member": "Pd", "r²SCAN": 2.38}, {"member": "Ag", "r²SCAN": 2.47}, {"member": "Cd", "r²SCAN": 2.53}, {"member": "Sn", "r²SCAN": 2.5}, {"member": "Sb", "r²SCAN": 2.6}, {"member": "Ba", "r²SCAN": 2.9}, {"member": "La", "r²SCAN": 2.78}, {"member": "Ce", "r²SCAN": 2.72}, {"member": "Gd", "note": "Its 4f electrons are held in the core.", "r²SCAN": 2.68}, {"member": "Er", "note": "Its 4f electrons are held in the core.", "r²SCAN": 2.63}, {"member": "Hf", "r²SCAN": 2.51}, {"member": "Ta", "r²SCAN": 2.45}, {"member": "W", "r²SCAN": 2.39}, {"member": "Re", "r²SCAN": 2.33}, {"member": "Ir", "r²SCAN": 2.33}, {"member": "Pt", "r²SCAN": 2.38}, {"member": "Au", "r²SCAN": 2.44}, {"member": "Pb", "r²SCAN": 2.58}, {"member": "Bi", "r²SCAN": 2.68}]}]}